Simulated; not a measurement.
{"material": "amorphous Si₄₀La₃₃Sc₂₇ oxynitride with 22% N", "family": "silicate, aluminate and oxynitride glasses", "design": {"Al": 0, "Mg": 0, "Sr": 0, "La": 33, "Y": 0, "Sc": 27, "Ta": 0, "Ti": 0, "nitrogen": 22}, "nominal_atomic_percent": {"Si": 15.8, "La": 13.04, "Sc": 10.66, "O": 47.19, "N": 13.31}, "method": "One small cell of this glass, which a learned potential quenched from the melt. r²SCAN in the DFT code relaxed the atoms without spin, in a cell whose volume the potential had set, and HSE06 was run on the result. A gap lies between a cell's highest filled and lowest empty levels at Γ, so tail and defect states count. The formation energy is from the elements' crystals and O₂ and N₂ molecules, with no correction. The quench is many orders of magnitude faster than any real melt's, and the glass has no hydrogen or pores, so a deposited film may be denser or lighter. This composition may crystallise, unmix or lose nitrogen when it is really melted.", "check_against_measurements": "None of these values has been checked against measurements.", "atoms_in_the_cell": {"La": 10, "N": 11, "O": 38, "Sc": 9, "Si": 13}, "shows_crystalline_order": false, "formation_energy_ev_per_atom": -2.973, "r2scan_gap_ev": 3.034, "hse06_gap_ev": 4.059, "relaxation": {"converged": true, "steps": 13, "energy_change_ev": -0.236, "largest_force_left_ev_per_angstrom": 0.055}, "structure_from_the_learned_potential": {"cubic_cell_side_angstrom": 10.36, "positions_angstrom": {"La": [[2.767, 8.714, 3.481], [2.477, 2.516, 3.904], [10.322, 0.781, 6.387], [1.193, 2.266, 9.952], [5.227, 0.728, 9.38], [8.993, 3.298, 2.442], [7.525, 5.952, 5.915], [8.342, 3.384, 8.632], [9.716, 6.944, 9.756], [6.283, 2.477, 5.432]], "N": [[0.581, 10.104, 0.448], [5.039, 5.634, 10.008], [7.098, 7.184, 0.953], [6.909, 10.065, 1.056], [3.805, 9.174, 5.905], [9.146, 0.666, 2.293], [9.218, 8.813, 5.402], [6.825, 2.074, 2.683], [1.039, 3.899, 6.578], [2.892, 3.876, 8.903], [7.007, 9.717, 3.784]], "O": [[0.434, 8.671, 2.731], [4.58, 7.15, 2.44], [3.466, 4.652, 5.024], [1.677, 3.851, 1.842], [7.345, 1.455, 9.141], [2.243, 1.0, 5.924], [8.606, 3.641, 6.207], [2.256, 6.034, 7.489], [7.995, 6.807, 3.73], [0.007, 2.69, 4.446], [10.019, 1.506, 8.467], [4.327, 1.209, 4.518], [0.301, 4.731, 9.067], [6.426, 4.547, 4.386], [6.851, 4.395, 1.301], [0.665, 9.008, 7.507], [1.846, 6.206, 3.35], [5.445, 7.168, 4.843], [1.541, 0.579, 2.941], [2.811, 0.538, 9.565], [7.835, 5.522, 9.474], [2.458, 6.056, 0.77], [3.122, 9.191, 1.253], [4.793, 1.169, 7.053], [6.113, 4.323, 7.215], [4.632, 7.166, 7.313], [9.525, 6.804, 7.295], [6.635, 8.8, 6.365], [10.04, 5.279, 4.738], [5.481, 8.666, 9.706], [5.038, 2.611, 0.446], [8.3, 8.864, 9.542], [7.923, 0.776, 5.89], [4.505, 3.83, 2.475], [10.219, 5.881, 1.74], [1.182, 7.558, 5.525], [9.348, 2.639, 0.38], [2.431, 8.259, 9.435]], "Sc": [[2.562, 8.083, 7.423], [8.792, 0.498, 10.273], [6.532, 7.867, 2.917], [1.782, 5.589, 5.428], [9.914, 7.103, 3.625], [4.082, 7.445, 0.407], [3.66, 4.3, 0.425], [4.505, 5.163, 7.98], [4.776, 5.435, 3.776]], "Si": [[0.267, 10.218, 2.162], [5.146, 8.153, 6.119], [5.847, 3.104, 1.783], [1.447, 5.496, 1.915], [3.805, 0.532, 5.937], [7.709, 9.614, 5.319], [2.157, 9.624, 10.346], [10.214, 8.025, 6.474], [7.442, 0.427, 2.511], [1.584, 4.599, 8.057], [10.076, 3.856, 5.561], [6.645, 5.711, 0.226], [6.943, 8.662, 0.114]]}}, "structure_relaxed_by_dft": {"cubic_cell_side_angstrom": 10.36, "positions_angstrom": {"La": [[2.757, 8.812, 3.493], [2.434, 2.534, 3.927], [10.27, 0.794, 6.418], [1.222, 2.21, 9.986], [5.2, 0.722, 9.325], [8.995, 3.268, 2.434], [7.573, 5.946, 5.847], [8.329, 3.381, 8.691], [9.876, 7.003, 9.564], [6.223, 2.498, 5.41]], "N": [[0.546, 10.03, 0.441], [5.08, 5.539, 9.92], [6.73, 7.17, 1.016], [6.822, 9.957, 1.201], [3.804, 9.156, 5.959], [9.095, 0.651, 2.267], [9.186, 9.052, 5.583], [6.812, 2.074, 2.71], [1.109, 3.911, 6.462], [2.921, 3.864, 8.815], [6.958, 9.809, 3.916]], "O": [[0.425, 8.748, 2.828], [4.505, 7.285, 2.597], [3.536, 4.698, 5.062], [1.638, 3.835, 1.805], [7.345, 1.437, 9.264], [2.191, 0.942, 5.87], [8.66, 3.674, 6.271], [2.223, 6.046, 7.428], [8.103, 6.964, 3.699], [10.299, 2.585, 4.478], [10.022, 1.488, 8.521], [4.259, 1.164, 4.474], [0.32, 4.691, 8.971], [6.482, 4.597, 4.341], [6.867, 4.321, 1.245], [0.742, 8.883, 7.505], [1.875, 6.164, 3.314], [5.565, 7.192, 4.886], [1.522, 0.69, 2.799], [2.776, 0.428, 9.523], [7.929, 5.592, 9.566], [2.64, 5.993, 0.812], [3.116, 9.141, 1.25], [4.724, 1.224, 7.011], [6.152, 4.292, 7.212], [4.659, 7.128, 7.303], [9.519, 6.797, 7.172], [6.601, 8.887, 6.482], [10.045, 5.18, 4.596], [5.449, 8.716, 9.666], [4.988, 2.544, 0.496], [8.275, 8.787, 9.669], [7.829, 0.906, 6.028], [4.538, 3.89, 2.482], [10.344, 5.991, 1.6], [1.039, 7.547, 5.344], [9.401, 2.629, 0.391], [2.376, 8.155, 9.481]], "Sc": [[2.634, 8.052, 7.519], [8.779, 0.484, 10.306], [6.542, 7.983, 2.985], [1.792, 5.615, 5.371], [10.021, 7.028, 3.48], [4.241, 7.422, 0.547], [3.703, 4.248, 0.331], [4.533, 5.134, 7.909], [4.801, 5.481, 3.782]], "Si": [[0.234, 10.237, 2.138], [5.177, 8.162, 6.152], [5.828, 3.084, 1.797], [1.523, 5.481, 1.859], [3.762, 0.519, 5.919], [7.647, 9.735, 5.462], [2.129, 9.547, 10.355], [10.206, 8.059, 6.408], [7.395, 0.425, 2.573], [1.609, 4.564, 7.979], [10.082, 3.823, 5.526], [6.651, 5.674, 0.226], [6.868, 8.636, 0.158]]}}, "run_times": ["a learned potential's quench at 7 K/ps in LAMMPS, 4 melts to a run, 4 runs (400 atoms): 3,316 to 3,660 s each on 4 vCPUs (AMD EPYC).", "a learned potential's quench of 6 small cells in LAMMPS (81 atoms): 197 s on 4 vCPUs (AMD EPYC).", "r²SCAN relaxation, 6 runs (76 to 81 atoms): 55 to 160 s each on 16 vCPUs (Intel Xeon).", "r²SCAN single point, 6 runs (76 to 81 atoms): 11 to 17 s each on 16 vCPUs (Intel Xeon).", "HSE06 single point, 6 runs (76 to 81 atoms): 14 to 54 s each on 16 vCPUs (AMD EPYC, Intel Xeon)."]}